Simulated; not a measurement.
{"series": "Ordered monolayers: R = butyl; bare Ni(111); 3.85 molecules per nm²", "what_changes": "the head", "about": "These values are gathered from the members' own records, and the series may have further members that aren't given here. A pair of members is compared in the methods that have both. The methods disagree on it if two put it in opposite orders, each by more than any stated margin, and it's otherwise too close to tell if one is within that margin. Signs are counted likewise. A percentage is null where the mean size is within the margin. Agreement between methods doesn't show that they're right.", "quantities": [{"quantity": "the energy of the equation, per molecule, in eV", "methods_and_checks": ["Plane-wave PAW DFT in VASP 6.6.1, at 0 K with no vibrations. rev-vdW-DF2 relaxed the structures, and r²SCAN+rVV10, optB88-vdW and BEEF-vdW are single points on those. These calculations missed our marks against measured monolayers, as their changes of work function are off by 69 to 87%, mostly too negative, and their energies are unchecked. A second, harder search of 55 random layers found a packing over 0.1 eV lower for 3 of them, by up to 0.3 eV (16%). It moved their changes of work function, which depend strongly on the packing, by about 0.14 eV (12%) on average, and by up to 1.6 eV."], "members": [{"member": "R–COOH → RCOO* + ½ H₂", "rev-vdW-DF2": -1.14, "r²SCAN+rVV10": -1.47, "optB88-vdW": -1.36, "BEEF-vdW": -0.85}, {"member": "R–NH₂ → RNH₂*", "rev-vdW-DF2": -1.12, "r²SCAN+rVV10": -1.21, "optB88-vdW": -1.22, "BEEF-vdW": -0.75}, {"member": "R–OH → RO* + ½ H₂", "rev-vdW-DF2": -0.87, "r²SCAN+rVV10": -1.21, "optB88-vdW": -1.03, "BEEF-vdW": -0.49}, {"member": "R–SH → RS* + ½ H₂", "rev-vdW-DF2": -1.93, "r²SCAN+rVV10": -2.08, "optB88-vdW": -1.97, "BEEF-vdW": -1.37}, {"member": "R–SO₃H → RSO₃* + ½ H₂", "rev-vdW-DF2": -1.28, "r²SCAN+rVV10": -1.72, "optB88-vdW": -1.55, "BEEF-vdW": -0.9}], "agreement": {"margin": 0.1, "all methods": {"on_each_member's_sign": {"agree": 5, "disagree": 0}, "on_each_pair's_order": {"agree": 7, "disagree": 0, "too_close_to_tell": 3}}, "r²SCAN+rVV10 against rev-vdW-DF2": {"on_each_member's_sign": {"agree": 5, "disagree": 0}, "on_each_pair's_order": {"agree": 8, "disagree": 0, "too_close_to_tell": 2}, "mean_difference": -0.27, "mean_absolute_difference_as_percent_of_the_mean_size": 21.3, "mean_absolute_difference_in_changes_between_members_as_percent_of_their_mean_size": 39.0}, "optB88-vdW against rev-vdW-DF2": {"on_each_member's_sign": {"agree": 5, "disagree": 0}, "on_each_pair's_order": {"agree": 9, "disagree": 0, "too_close_to_tell": 1}, "mean_difference": -0.158, "mean_absolute_difference_as_percent_of_the_mean_size": 12.5, "mean_absolute_difference_in_changes_between_members_as_percent_of_their_mean_size": 25.4}, "BEEF-vdW against rev-vdW-DF2": {"on_each_member's_sign": {"agree": 5, "disagree": 0}, "on_each_pair's_order": {"agree": 8, "disagree": 0, "too_close_to_tell": 2}, "mean_difference": 0.396, "mean_absolute_difference_as_percent_of_the_mean_size": 31.2, "mean_absolute_difference_in_changes_between_members_as_percent_of_their_mean_size": 24.1}}}, {"quantity": "the change of work function, in eV", "methods_and_checks": ["Plane-wave PAW DFT in VASP 6.6.1, at 0 K with no vibrations. rev-vdW-DF2 relaxed the structures, and r²SCAN+rVV10, optB88-vdW and BEEF-vdW are single points on those. These calculations missed our marks against measured monolayers, as their changes of work function are off by 69 to 87%, mostly too negative, and their energies are unchecked. A second, harder search of 55 random layers found a packing over 0.1 eV lower for 3 of them, by up to 0.3 eV (16%). It moved their changes of work function, which depend strongly on the packing, by about 0.14 eV (12%) on average, and by up to 1.6 eV."], "members": [{"member": "R–COOH → RCOO* + ½ H₂", "rev-vdW-DF2": -1.37, "r²SCAN+rVV10": -1.27, "optB88-vdW": -1.32, "BEEF-vdW": -1.2}, {"member": "R–NH₂ → RNH₂*", "rev-vdW-DF2": -2.79, "r²SCAN+rVV10": -2.7, "optB88-vdW": -2.77, "BEEF-vdW": -2.65}, {"member": "R–OH → RO* + ½ H₂", "rev-vdW-DF2": -1.91, "r²SCAN+rVV10": -1.61, "optB88-vdW": -1.88, "BEEF-vdW": -1.75}, {"member": "R–SH → RS* + ½ H₂", "rev-vdW-DF2": -1.91, "r²SCAN+rVV10": -1.86, "optB88-vdW": -1.88, "BEEF-vdW": -1.74}, {"member": "R–SO₃H → RSO₃* + ½ H₂", "rev-vdW-DF2": -0.48, "r²SCAN+rVV10": -0.41, "optB88-vdW": -0.44, "BEEF-vdW": -0.29}], "agreement": {"margin": 0.3, "all methods": {"on_each_member's_sign": {"agree": 4, "disagree": 0, "too_close_to_tell": 1}, "on_each_pair's_order": {"agree": 9, "disagree": 0, "too_close_to_tell": 1}}, "r²SCAN+rVV10 against rev-vdW-DF2": {"on_each_member's_sign": {"agree": 5, "disagree": 0}, "on_each_pair's_order": {"agree": 9, "disagree": 0, "too_close_to_tell": 1}, "mean_difference": 0.122, "mean_absolute_difference_as_percent_of_the_mean_size": 7.2, "mean_absolute_difference_in_changes_between_members_as_percent_of_their_mean_size": 10.3}, "optB88-vdW against rev-vdW-DF2": {"on_each_member's_sign": {"agree": 5, "disagree": 0}, "on_each_pair's_order": {"agree": 9, "disagree": 0, "too_close_to_tell": 1}, "mean_difference": 0.034, "mean_absolute_difference_as_percent_of_the_mean_size": 2.0, "mean_absolute_difference_in_changes_between_members_as_percent_of_their_mean_size": 1.4}, "BEEF-vdW against rev-vdW-DF2": {"on_each_member's_sign": {"agree": 4, "disagree": 0, "too_close_to_tell": 1}, "on_each_pair's_order": {"agree": 9, "disagree": 0, "too_close_to_tell": 1}, "mean_difference": 0.166, "mean_absolute_difference_as_percent_of_the_mean_size": 9.8, "mean_absolute_difference_in_changes_between_members_as_percent_of_their_mean_size": 2.1}}}]}